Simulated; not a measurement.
{"property": "how strain changes a point defect's energies", "host": "wurtzite GaN", "formula": "GaN", "defect": "Li on a site of Ga paired with an interstitial H", "symbol": "Li_Ga–H_i", "method": "Plane-wave PAW DFT, in a supercell of 300 sites with one k-point at Γ, Gaussian smearing of 0.01 eV and no symmetry, at 0 K and without vibrations, dispersion or spin–orbit coupling. Each charge starts from its own lowest site, structure and spin, which a search of many sites, rebonded shapes and random moves had found in r²SCAN and HSE06, without strain and with an older build. HSE06 relaxed the atoms to 0.005 eV/Å without strain, and to 0.01 at each strain of the series. DD-r²SCAN, r²SCAN and HSEsol each moved the atoms again, without strain. Each method has its own lattice and elastic constants, and its cutoff's middle is 510 eV in HSE06, 570 eV in DD-r²SCAN, 570 eV in r²SCAN and 570 eV in HSEsol. DD-r²SCAN is a dielectric-dependent global hybrid on r²SCAN, whose 18.4% of exact exchange is the inverse of r²SCAN's optical permittivity. G₀W₀ gives only the slope of the host's gap, on r²SCAN's orbitals and lattice and among 6×6×2 k-points, and warned that its gap or screening isn't converged. Each relaxed cell was searched for lower electronic states, with an open shell's net spin held. A strained one starts from the unstrained structure and magnetic order, so another form may come lower under strain. Dipoles come from the stress less the perfect supercell's, averaged over the defect's own symmetry. Charged formation energies have Kumagai and Oba's correction, with r²SCAN's static permittivity and its slope in the strain. Their dipoles take the band edge's own slope, in place of the program's estimated offset.", "known_error": "Against measurements, and as a share of their mean size, HSE06 missed the volumes of 12 dopants in Si, Ge, GaAs and diamond by 20% on average, the pressure shifts of 16 levels in Si, Ge, GaAs and InP by 19%, and the traceless dipoles of 6 defects in Si and diamond by 26%, with every clear sign right. Most of those levels' shifts are largely the band's own. No other host was checked, and so no oxide or nitride.", "definitions": "Strain and stress are positive in tension. The conventional cell's a lies along x and its b in the plane of x and y, and tensors are listed as xx, yy, zz, yz, xz and xy. The elastic dipole is minus the formation energy's slope in the strain, with the atoms' chemical potentials fixed. The relaxation volume is that energy's slope in the pressure, where 1 Å³ is 6.24 meV/GPa. It's the crystal's change of volume at a fixed number of sites. An atom's listed neighbours are only its nearest, and may leave out bonds that are over about a tenth longer. A charged defect's values depend on where its electrons go, and have the Fermi level tied to the valence band's top unless they name the conduction band. Where a strain splits either edge, dipoles and slopes take its mean, while the series takes the highest valence state and the lowest conduction one. Under biaxial strain the crystal is a film on the named plane with a free face, and under uniaxial stress a bar along the named direction with free sides, both by linear elasticity. Slopes are for the printed orientation under each equivalent plane or direction. The series takes at each sign the one that lowers the energy most, as if the defect could turn. Each charge is oriented and turned by itself, so the difference of two charges' printed slopes needn't be a level's. The values hold only for the printed form and its copies under the host's symmetry. Any form on an unlike site or along an unlike bond (basal instead of along c, or the reverse) wasn't strained, though it can lie close in energy and have slopes of the other sign.", "notes": ["r²SCAN has no value for the charge +1, since its spin was shared out differently.", "r²SCAN has no value for the charge 0, since its spin was shared out differently."], "host_crystal": {"space_group": "P6_3mc", "a_b_c_Å": {"HSE06": [3.185, 3.185, 5.178], "DD-r²SCAN": [3.171, 3.171, 5.157], "r²SCAN": [3.184, 3.184, 5.184], "HSEsol": [3.162, 3.162, 5.143]}, "volume_per_atom_Å3": {"HSE06": 11.37, "DD-r²SCAN": 11.23, "r²SCAN": 11.38, "HSEsol": 11.13}, "bulk_modulus_GPa": {"HSE06": 199, "DD-r²SCAN": 209, "r²SCAN": 196, "HSEsol": 210}, "elastic_constants_in_HSE06_GPa": {"C11": 368, "C12": 134, "C13": 96, "C33": 402, "C44": 101, "C66": 117}, "band_gap_eV": {"HSE06": 3.22, "DD-r²SCAN": 3.81, "r²SCAN": 2.37, "HSEsol": 3.33}, "gap_under_pressure_meV_per_GPa": {"HSE06": 38.6, "DD-r²SCAN": 37.6, "r²SCAN": 35.7, "HSEsol": 36.7, "G₀W₀": 46.2}, "dipole_to_add_per_unit_charge_for_the_conduction_band_in_HSE06_eV": [5.9, 5.9, 11.2, 0.0, 0.0, 0.0]}, "states": [{"charge": 1, "net_spin_μB": 2, "structure_in_HSE06": {"point_group_within_0.04_Å": "m", "in_words": "One Li lies between the sites, with 3 N at 1.91 to 2.05 Å, 1 H at 2.02 Å, 1 N at 2.24 Å and 3 Ga at 2.55 to 2.58 Å. One H lies between the sites, with 1 N at 1.01 Å. A site of Ga, which in the perfect crystal has 4 neighbours at a mean 1.95 Å, is empty, with 4 N at 1.98 to 2.17 Å from its middle. The largest moments, in μB, are 0.65 on N and 0.65 on N.", "nearest_atoms_Å": ["Li 0.00 -0.06 -0.98", "H 0.00 0.10 1.03", "N 0.00 -0.03 2.04", "N 0.00 1.83 -0.71", "N 1.77 -1.06 -0.77", "N -1.77 -1.06 -0.77", "N 0.00 -0.03 -3.21", "Ga 0.00 1.88 -2.63", "Ga 1.64 -0.97 -2.75", "Ga -1.64 -0.97 -2.75"]}, "Bader_charges_and_volumes_in_HSE06": "Li +0.87 e and 3.0 Å³; H +0.33 e and 3.4 Å³; the perfect host's Ga +1.69 e and 9.1 Å³; the perfect host's N -1.69 e and 13.7 Å³", "elastic_dipole_eV": {"HSE06": [8.6, 7.9, 6.9, 0.3, 0.0, 0.0], "DD-r²SCAN": [9.1, 8.5, 7.0, 0.3, 0.0, 0.0], "HSEsol": [8.4, 7.3, 6.5, 0.3, 0.0, 0.0]}, "relaxation_volume_Å3": {"HSE06": 6.3, "DD-r²SCAN": 6.3, "HSEsol": 5.6}, "relaxation_volume_with_the_Fermi_level_at_the_conduction_band_Å3": {"HSE06": 12.5, "DD-r²SCAN": 12.3, "HSEsol": 11.5}, "slopes_of_the_formation_energy": {"meV_per_%_of_biaxial_strain": {"(0 0 1)": {"HSE06": -132, "DD-r²SCAN": -142, "HSEsol": -124}}, "meV_per_%_of_strain_under_uniaxial_stress": {"[1 0 0]": {"HSE06": -50, "DD-r²SCAN": -52, "HSEsol": -49}, "[1 1 0], [0 1 0]": {"HSE06": -43, "DD-r²SCAN": -46, "HSEsol": -38}}}}, {"charge": 0, "net_spin_μB": 1, "structure_in_HSE06": {"point_group_within_0.04_Å": "m", "in_words": "One Li has 2 N at 1.89 Å, 1 H at 1.90 Å, 1 N at 2.13 Å and 3 Ga at 2.58 to 2.69 Å, and lies 0.80 Å from a site of Ga, which in the perfect crystal has 4 neighbours at a mean 1.95 Å. One H lies between the sites, with 1 N at 1.01 Å. The largest moments, in μB, are 0.66 on N.", "nearest_atoms_Å": ["Li -0.01 0.00 -0.95", "H 0.01 0.00 0.95", "N -0.06 -0.03 1.96", "N 1.59 -1.01 -0.82", "N -0.08 1.88 -0.82", "N -1.85 -1.07 -0.87", "Ga 1.58 -0.99 -2.74", "Ga -0.06 1.86 -2.74", "Ga -1.67 -0.96 -2.84"]}, "Bader_charges_and_volumes_in_HSE06": "Li +0.86 e and 2.9 Å³; H +0.33 e and 3.3 Å³", "elastic_dipole_eV": {"HSE06": [5.0, 6.7, 6.8, 0.1, 0.1, -1.5], "DD-r²SCAN": [5.3, 6.9, 6.8, 0.1, 0.1, -1.4], "HSEsol": [4.7, 6.5, 6.5, 0.1, 0.2, -1.6]}, "relaxation_volume_Å3": {"HSE06": 4.9, "DD-r²SCAN": 4.9, "HSEsol": 4.5}, "slopes_of_the_formation_energy": {"meV_per_%_of_biaxial_strain": {"(0 0 1)": {"HSE06": -84, "DD-r²SCAN": -89, "HSEsol": -80}}, "meV_per_%_of_strain_under_uniaxial_stress": {"[1 0 0], [1 1 0]": {"HSE06": -17, "DD-r²SCAN": -19, "HSEsol": -14}, "[0 1 0]": {"HSE06": -51, "DD-r²SCAN": -52, "HSEsol": -51}}}}, {"charge": -1, "net_spin_μB": 0, "structure_in_HSE06": {"point_group_within_0.1_Å": "3m", "in_words": "One Li has 1 H at 1.82 Å, 3 N at 1.93 Å and 3 Ga at 2.65 Å, and lies 0.70 Å from a site of Ga, which in the perfect crystal has 4 neighbours at a mean 1.95 Å. One H lies between the sites, with 1 N at 1.01 Å.", "nearest_atoms_Å": ["Li 0.00 0.00 -0.91", "H 0.00 0.00 0.91", "N 0.00 0.00 1.92", "N 1.67 -0.96 -0.89", "N 0.00 1.93 -0.89", "N -1.67 -0.96 -0.89", "Ga 1.62 -0.94 -2.79", "Ga 0.00 1.87 -2.79", "Ga -1.62 -0.94 -2.79"]}, "Bader_charges_and_volumes_in_HSE06": "Li +0.86 e and 2.8 Å³; H +0.34 e and 3.1 Å³", "elastic_dipole_eV": {"HSE06": [3.7, 3.7, 6.8, 0.0, 0.0, 0.0], "DD-r²SCAN": [3.8, 3.8, 6.9, 0.0, 0.0, 0.0], "r²SCAN": [3.4, 3.4, 6.4, 0.0, 0.0, 0.0], "HSEsol": [3.6, 3.6, 6.7, 0.0, 0.0, 0.0]}, "relaxation_volume_Å3": {"HSE06": 3.8, "DD-r²SCAN": 3.7, "r²SCAN": 3.6, "HSEsol": 3.6}, "relaxation_volume_with_the_Fermi_level_at_the_conduction_band_Å3": {"HSE06": -2.4, "DD-r²SCAN": -2.3, "r²SCAN": -2.2, "HSEsol": -2.3}, "slopes_of_the_formation_energy": {"meV_per_%_of_biaxial_strain": {"(0 0 1)": {"HSE06": -41, "DD-r²SCAN": -43, "r²SCAN": -37, "HSEsol": -39}}, "meV_per_%_of_strain_under_uniaxial_stress": {"[1 0 0], [1 1 0], [0 1 0]": {"HSE06": -14, "DD-r²SCAN": -14, "r²SCAN": -13, "HSEsol": -13}}}}], "levels": [{"transition": "(+1/0)", "above_the_valence_band_eV": {"HSE06": 0.11, "DD-r²SCAN": 0.36, "HSEsol": 0.06}, "growth_of_its_distance_from_the_valence_band_meV_per_GPa": {"HSE06": -8, "DD-r²SCAN": -9, "HSEsol": -7}, "growth_of_its_distance_from_the_conduction_band_meV_per_GPa": {"HSE06": 47, "DD-r²SCAN": 47, "HSEsol": 44}}, {"transition": "(0/-1)", "above_the_valence_band_eV": {"HSE06": 0.59, "DD-r²SCAN": 0.85, "HSEsol": 0.53}, "growth_of_its_distance_from_the_valence_band_meV_per_GPa": {"HSE06": -7, "DD-r²SCAN": -7, "HSEsol": -6}, "growth_of_its_distance_from_the_conduction_band_meV_per_GPa": {"HSE06": 46, "DD-r²SCAN": 45, "HSEsol": 43}}], "agreement_of_the_methods": "Each of the defect's volumes and slopes has 3 to 4 methods. Of the 17 that aren't close to zero, they agree on every sign, and their range is a median 10% of the largest size. They agree on the order of the charges' volumes.", "series_in_HSE06": {"hydrostatic_pressure": {"volume_change_%": [-1.5, 0.0, 1.5], "pressure_GPa": [3.09, 0.0, -2.88], "band_gap_eV": [3.341, 3.225, 3.11], "charge_+1": {"change_in_formation_energy_meV": [111, 0, -119], "the_same_at_the_conduction_band_meV": [227, 0, -234], "mean_distance_from_Li_to_its_3_nearest_N_Å": [1.983, 2.003, 2.024], "mean_distance_from_H_to_its_1_nearest_N_Å": [1.013, 1.014, 1.014]}, "charge_0": {"change_in_formation_energy_meV": [88, 0, -96], "mean_distance_from_Li_to_its_2_nearest_N_Å": [1.876, 1.889, 1.9], "mean_distance_from_H_to_its_1_nearest_N_Å": [1.01, 1.011, 1.012]}, "charge_-1": {"change_in_formation_energy_meV": [68, 0, -75], "mean_distance_from_Li_to_its_1_nearest_H_Å": [1.797, 1.818, 1.841], "mean_distance_from_H_to_its_1_nearest_N_Å": [1.008, 1.009, 1.01]}, "(+1/0)_above_the_valence_band_eV": [0.085, 0.108, 0.132], "(0/-1)_above_the_valence_band_eV": [0.565, 0.585, 0.606]}, "biaxial_strain_on_(0 0 1)": {"strain_%": [-2.0, -1.0, 0.0, 1.0, 2.0], "stress_GPa": [-9.77, -4.71, 0.0, 4.37, 8.4], "volume_change_per_unit_strain": 1.52, "band_gap_eV": [3.321, 3.282, 3.225, 3.094, 2.944], "rise_of_the_valence_top_beyond_its_mean_slope_meV": [15, 4, 0, 62, 137], "charge_+1": {"change_in_formation_energy_meV": [224, 122, 0, -81, -171], "the_same_at_the_conduction_band_meV": [320, 179, 0, -212, -452], "mean_distance_from_Li_to_its_3_nearest_N_Å": [1.933, 1.967, 2.003, 2.04, 2.078], "mean_distance_from_H_to_its_1_nearest_N_Å": [1.013, 1.013, 1.014, 1.014, 1.015]}, "charge_0": {"change_in_formation_energy_meV": [131, 75, 0, -92, -201], "mean_distance_from_Li_to_its_2_nearest_N_Å": [1.846, 1.867, 1.889, 1.91, 1.931], "mean_distance_from_H_to_its_1_nearest_N_Å": [1.01, 1.011, 1.011, 1.011, 1.012]}, "charge_-1": {"change_in_formation_energy_meV": [46, 32, 0, -108, -240], "mean_distance_from_Li_to_its_1_nearest_H_Å": [1.806, 1.812, 1.818, 1.824, 1.828], "mean_distance_from_H_to_its_1_nearest_N_Å": [1.008, 1.008, 1.009, 1.009, 1.01]}, "(+1/0)_above_the_valence_band_eV": [0.015, 0.061, 0.108, 0.097, 0.078], "(0/-1)_above_the_valence_band_eV": [0.501, 0.543, 0.585, 0.569, 0.547]}, "uniaxial_stress_along_[1 0 0]_unless_another_is_named": {"strain_%": [-1.0, 0.0, 1.0], "stress_GPa": [-3.15, 0.0, 3.02], "volume_change_per_unit_strain": 0.52, "band_gap_eV": [3.206, 3.225, 3.166], "rise_of_the_valence_top_beyond_its_mean_slope_meV": [39, 0, 36], "charge_+1": {"direction": ["[1 1 0]", null, "[1 0 0]"], "change_in_formation_energy_meV": [73, 0, -20], "the_same_at_the_conduction_band_meV": [54, 0, -78], "mean_distance_from_Li_to_its_3_nearest_N_Å": [1.99, 2.003, 2.015], "mean_distance_from_H_to_its_1_nearest_N_Å": [1.014, 1.014, 1.014]}, "charge_0": {"direction": ["[1 0 0]", null, "[0 1 0]"], "change_in_formation_energy_meV": [10, 0, -53], "mean_distance_from_Li_to_its_2_nearest_N_Å": [1.882, 1.889, 1.897], "mean_distance_from_H_to_its_1_nearest_N_Å": [1.011, 1.011, 1.011]}, "charge_-1": {"change_in_formation_energy_meV": [-28, 0, -52], "mean_distance_from_Li_to_its_1_nearest_H_Å": [1.815, 1.818, 1.821], "mean_distance_from_H_to_its_1_nearest_N_Å": [1.009, 1.009, 1.009]}, "(+1/0)_above_the_valence_band_eV": [0.046, 0.108, 0.074], "(0/-1)_above_the_valence_band_eV": [0.547, 0.585, 0.587]}}, "run_times": ["HSE06 relaxation and search for lower states of the perfect supercell, in the DFT code (300 atoms): 44 s on one H100.", "HSE06 relaxation and search for lower states, in the DFT code, 3 runs (301 atoms): 1,871 to 2,217 s each on 32 vCPUs (AMD EPYC 9755).", "HSE06 relaxations and searches for lower states under strain of the perfect supercell, in the DFT code, 5 runs (300 atoms): 83 to 145 s each on one H200.", "HSE06 relaxations and searches for lower states under strain, in the DFT code, 3 runs (301 atoms): 9,024 to 33,557 s each on 32 vCPUs (AMD EPYC, Intel Xeon).", "DD-r²SCAN relaxation and search for lower states of the perfect supercell, in the DFT code (300 atoms): 58 s on one H200.", "DD-r²SCAN relaxation and search for lower states, in the DFT code, 3 runs (301 atoms): 75 to 93 s each on one H100.", "r²SCAN relaxation and search for lower states of the perfect supercell, in the DFT code (300 atoms): 103 s on 32 vCPUs (AMD EPYC).", "r²SCAN relaxation and search for lower states, in the DFT code, 3 runs (301 atoms): 200 to 478 s each on 32 vCPUs (AMD EPYC 9755, Intel Xeon).", "HSEsol relaxation and search for lower states of the perfect supercell, in the DFT code (300 atoms): 53 s on one H200.", "HSEsol relaxation and search for lower states, in the DFT code, 3 runs (301 atoms): 67 to 88 s each on one H100."]}